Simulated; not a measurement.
{"formula": "Ba3Pb2TeO9", "space_group": "P-1", "property": "Bader charges", "method": {"name": "r²SCAN, with Bader's analysis of the density", "program": "our DFT code", "known_error": "In our tests on over 100 crystals, our DFT code's and VASP's mean charges of an element differed by 0.01 e in the median, and by about 0.3 e at most, in perchlorates, where our DFT code's match a calculation with all the electrons."}, "notes": ["Sites are numbered by element in the order of the structure's list, and are given only where an element's atoms differ by 0.05 e or more.", "A Bader charge is not an oxidation state: in a salt it's usually smaller, and in an alloy it also counts how the atoms share the space.", "Our own script averages the atoms' charges, and gives any maximum of the density on a bond between two like atoms of a non-metal or metalloid to those atoms.", "The values leave out spin–orbit coupling."], "values": {"mean_charges_e": {"Ba": 1.61, "Pb": 1.76, "Te": 3.34, "O": -1.3}, "charges_of_unlike_sites_e": {"Pb1": 2.07, "Pb2": 2.06, "Pb3": 1.46, "O1": -1.32, "O2": -1.32, "O3": -1.33, "O4": -1.25, "O5": -1.34, "O6": -1.25, "O7": -1.32, "O8": -1.23, "O9": -1.33}, "mean_basin_volumes_Å3": {"Ba": 23.8, "Pb": 16.3, "Te": 8.7, "O": 14.3}}, "structure": {"cell": {"a": 6.091, "b": 6.101, "c": 13.654, "alpha": 78.14, "beta": 77.02, "gamma": 89.83}, "sites": [["Ba", "2i", 0.0784, 0.5741, 0.837], ["Ba", "2i", 0.2508, 0.7572, 0.4991], ["Ba", "2i", 0.4155, 0.9182, 0.1641], ["Pb", "1a", 0, 0, 0], ["Pb", "1e", 0.5, 0.5, 0], ["Pb", "2i", 0.3337, 0.3379, 0.3328], ["Te", "2i", 0.1675, 0.1599, 0.6708], ["O", "2i", -0.0008, 0.5693, 0.3454], ["O", "2i", 0.0576, 0.1119, 0.8219], ["O", "2i", 0.094, 0.0129, 0.3354], ["O", "2i", 0.2081, 0.2828, -0.0024], ["O", "2i", 0.2748, 0.2035, 0.5231], ["O", "2i", 0.2875, 0.7988, 0.9863], ["O", "2i", 0.3351, 0.8894, 0.6877], ["O", "2i", 0.3939, 0.4423, 0.1592], ["O", "2i", 0.4279, 0.3334, 0.6769]], "relaxed_in": "r²SCAN", "starting_structure": "a guess, made by putting other elements into another crystal's structure, and relaxing or resizing it with learned potentials"}, "ground_state": {"method": "r²SCAN", "program": "our DFT code", "energy_above_hull_meV_per_atom": 2, "magnetic_order": "none"}, "notes_on_the_results": {"notes": ["The remaining notes are on the crystal's structure and ground state.", "At its size, the gap in r²SCAN is typically 20 to 40% too narrow, by our tests, and can be under half the real one."]}, "run_times": {"this_property": ["Our DFT code, r²SCAN single point with Bader charges (30 atoms, 100 k-points): 42 s on 16 vCPUs (Intel Xeon)."]}}